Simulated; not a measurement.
{"material": "amorphous Ge₃₂Sb₈Te₆₀", "family": "chalcogenide glasses", "design": {"Ge": 32, "As": 0, "Sb": 8, "Si": 0, "Ga": 0, "chalcogens": {"Te": 100}}, "nominal_atomic_percent": {"Ge": 32, "Sb": 8, "Te": 60.0}, "method": "One small cell of this glass, which a learned potential quenched from the melt. r²SCAN-D3 in the DFT code relaxed the atoms without spin, in a cell whose volume the potential had set, and HSE06 was run on the result. A gap lies between a cell's highest filled and lowest empty levels at Γ. The gap without tail states leaves about four orbitals per hundred atoms out of each band. The formation energy is from the elements' crystals, with no correction. The quench is many orders of magnitude faster than any real melt's, and the glass has no hydrogen or pores, so a deposited film may be denser or lighter. This composition may crystallise or unmix when it is really melted. In tests r²SCAN-D3 lowered the potential's resting cells by 20 to 75 meV/atom, so the potential's structures are approximate.", "check_against_measurements": "None of these values has been checked against measurements.", "atoms_in_the_cell": {"Ge": 25, "Sb": 6, "Te": 47}, "shows_crystalline_order": false, "formation_energy_ev_per_atom": 0.012, "r2scan_gap_ev": 0.227, "r2scan_gap_without_tail_states_ev": 1.077, "hse06_gap_ev": 0.377, "hse06_gap_without_tail_states_ev": 1.375, "relaxation": {"converged": true, "steps": 38, "energy_change_ev": -4.162, "largest_force_left_ev_per_angstrom": 0.046}, "structure_from_the_learned_potential": {"cubic_cell_side_angstrom": 13.657, "positions_angstrom": {"Ge": [[4.755, 1.044, 7.436], [0.477, 0.764, 2.146], [3.281, 10.462, 11.349], [5.957, 9.754, 5.576], [10.28, 13.572, 13.025], [3.694, 4.569, 8.421], [4.065, 12.302, 8.051], [12.045, 3.098, 11.107], [1.445, 11.227, 3.452], [4.188, 0.162, 0.552], [12.473, 5.339, 2.943], [6.336, 13.298, 3.856], [10.318, 7.394, 0.315], [6.394, 6.878, 13.605], [12.074, 13.236, 9.676], [0.034, 9.584, 8.72], [4.565, 6.508, 3.607], [8.735, 1.67, 9.608], [0.68, 2.493, 7.264], [6.115, 3.307, 2.033], [8.21, 6.511, 3.549], [7.835, 0.17, 0.49], [8.555, 12.457, 6.945], [10.511, 12.794, 3.275], [12.939, 12.512, 6.122]], "Sb": [[1.365, 7.666, 5.737], [10.43, 9.607, 10.723], [8.793, 5.644, 10.462], [10.511, 5.689, 6.695], [1.071, 8.373, 13.058], [2.292, 1.448, 10.824]], "Te": [[12.413, 10.822, 4.102], [0.831, 5.0, 4.572], [1.701, 10.513, 6.952], [6.397, 10.818, 8.163], [2.608, 6.74, 11.328], [4.486, 12.688, 10.913], [6.094, 11.949, 1.275], [2.114, 8.563, 3.042], [11.891, 7.825, 2.367], [12.978, 0.701, 12.029], [0.054, 7.014, 8.452], [4.365, 5.336, 0.997], [1.146, 12.217, 0.93], [8.23, 11.209, 4.532], [4.236, 1.508, 2.985], [7.13, 1.108, 6.319], [11.798, 7.087, 11.793], [9.458, 2.739, 12.036], [6.163, 5.336, 11.338], [1.694, 2.886, 1.194], [1.139, 0.38, 4.666], [0.568, 10.584, 11.156], [11.169, 11.144, 0.447], [5.019, 2.459, 9.655], [10.414, 4.234, 4.245], [4.09, 8.527, 9.793], [1.207, 3.905, 9.613], [8.334, 1.444, 2.736], [3.313, 2.973, 6.221], [10.729, 0.43, 5.693], [1.336, 0.121, 8.512], [6.47, 4.683, 4.535], [9.144, 7.919, 5.743], [8.206, 8.337, 9.632], [4.25, 11.778, 5.003], [6.293, 8.416, 2.84], [11.619, 1.341, 1.931], [13.123, 4.417, 0.493], [11.318, 10.366, 7.963], [3.621, 9.58, 0.13], [8.884, 9.62, 0.033], [11.341, 2.051, 8.615], [8.607, 5.416, 0.828], [9.321, 12.717, 10.554], [6.077, 1.868, 13.086], [4.112, 7.28, 6.364], [8.187, 4.56, 7.901]]}}, "structure_relaxed_by_dft": {"cubic_cell_side_angstrom": 13.657, "positions_angstrom": {"Ge": [[4.731, 0.642, 7.312], [0.566, 0.886, 2.222], [3.149, 9.604, 10.957], [6.053, 10.489, 4.854], [10.06, 0.171, 12.603], [4.597, 3.982, 9.033], [4.014, 11.794, 7.709], [12.35, 3.13, 11.085], [1.492, 11.237, 3.571], [4.123, 0.558, 0.302], [12.176, 4.869, 3.042], [6.516, 13.536, 3.321], [10.221, 7.434, 0.385], [5.648, 7.627, 0.308], [12.206, 13.281, 9.333], [0.137, 9.158, 8.551], [5.117, 6.44, 3.992], [8.792, 2.107, 9.233], [1.225, 3.053, 7.575], [6.107, 3.638, 1.96], [8.894, 6.241, 4.032], [7.673, 0.699, 13.597], [8.738, 12.496, 6.671], [10.885, 12.519, 2.418], [12.94, 12.834, 6.15]], "Sb": [[1.053, 7.267, 5.58], [10.401, 9.782, 10.712], [8.254, 5.998, 11.307], [10.271, 6.231, 7.684], [0.61, 8.561, 0.624], [2.447, 1.118, 10.932]], "Te": [[12.362, 11.119, 4.171], [0.955, 4.879, 4.116], [1.767, 10.383, 6.838], [6.037, 10.149, 7.404], [1.256, 6.207, 12.817], [4.396, 11.813, 10.384], [6.148, 12.318, 0.763], [2.215, 8.69, 2.992], [11.886, 7.529, 2.442], [13.1, 0.641, 11.812], [0.326, 6.545, 8.329], [4.069, 5.836, 1.67], [1.444, 12.338, 1.103], [8.442, 11.535, 4.068], [4.235, 1.792, 2.798], [7.092, 0.945, 6.135], [11.162, 6.7, 11.66], [9.698, 2.814, 11.765], [4.975, 5.913, 11.877], [1.815, 2.888, 1.023], [1.099, 0.728, 4.804], [0.543, 10.08, 10.92], [11.777, 11.116, 0.321], [5.343, 1.388, 9.803], [10.684, 4.575, 5.325], [4.258, 7.541, 9.715], [2.029, 3.858, 10.159], [8.271, 1.759, 2.336], [3.815, 3.067, 6.504], [10.671, 0.715, 5.815], [1.484, 0.428, 8.372], [6.79, 4.535, 4.639], [8.548, 7.826, 6.202], [7.832, 8.662, 10.285], [4.114, 12.102, 4.267], [6.558, 8.504, 3.275], [11.686, 1.415, 2.042], [13.08, 4.248, 13.586], [11.333, 9.756, 7.94], [3.393, 9.463, 13.523], [9.268, 9.895, 0.172], [11.43, 2.086, 8.234], [8.236, 5.813, 0.733], [9.442, 12.624, 10.254], [5.824, 2.57, 12.876], [3.77, 6.693, 6.221], [7.995, 4.621, 8.44]]}}, "run_times": ["a learned potential's quench at 0.5 K/ps in LAMMPS, 4 melts to a run, 4 runs (400 atoms): 4,017 to 5,311 s each on 4 vCPUs (AMD EPYC, Intel Xeon).", "a learned potential's quench of 6 small cells in LAMMPS (78 atoms): 233 s on 4 vCPUs (AMD EPYC).", "r²SCAN-D3 relaxation, 6 runs (78 to 83 atoms): 191 to 669 s each on 16 vCPUs (AMD EPYC, Intel Xeon).", "r²SCAN-D3 single point, 6 runs (78 to 83 atoms): 9 to 35 s each on 16 vCPUs (AMD EPYC, Intel Xeon).", "HSE06 single point, 6 runs (78 to 83 atoms): 39 to 89 s each on 16 vCPUs (AMD EPYC, Intel Xeon)."]}